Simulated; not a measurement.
{"property": "wetting of a surface by a metal: the energies of its first pseudomorphic layers", "metal": "Pd", "substrate": "W(100)", "series": ["Whole layers on W(100), by the metal", "Whole layers of Pd, by the substrate"], "slab": "The slab was cut from the bulk crystal, and its lowest 2 atoms are held. Its cell has 10 atoms.", "method": "Plane-wave PAW DFT, with a dipole correction, a 15×15 k-mesh and 0.15 eV of Gaussian smearing, from which the energies are extrapolated to none. r²SCAN+rVV10 (cutoff 450 eV) chose the structures. PBEsol (420 eV), rev-vdW-DF2 (420 eV) and RPBE (420 eV) relaxed those again wherever they give a value, with no wider search. Each of these has its own lattice constant. In the DFT code each final energy had a search for lower electronic states with collinear spins, which doesn't try every magnetic order. There is no spin–orbit, zero-point or thermal term, and no vibrations were calculated. The free atom is in each method's lowest state, which needn't be the real atom's.", "search": "Each layer has one atom in the face's smallest cell. It was relaxed from each deep hollow of the best stack so far. Each method then relaxed the best again from a shifted start with no symmetry, while the other places may be saddles. The buried layer began as the first, with its atom and the substrate's top one swapped. The face's smallest cell allows nothing with a longer period, such as a slightly denser or looser layer, a dislocation, a ripple, or an alloy or antiferromagnetic order within a layer, any of which could lie lower. The clean face is unreconstructed too, which favours wetting where the real one reconstructs.", "definitions": "A layer's energy is the best stack's with it less the best without it, for each atom, over the unstrained bulk metal. If the first is negative, a whole layer is lower than large islands on this bare surface, so the metal wets it in equilibrium. If it's positive, this pseudomorphic layer alone doesn't wet.", "known_errors": "This method missed our own mark against measurements. In r²SCAN+rVV10 the first layer's sign gave the observed growth in 29 of 35 pairs, and wrongly said 'wets' in 1 and 'does not wet' in 5, while guessing that metals alone are wetted gets 29. Most of the latter misses are cobalt's. Real growth needn't be in equilibrium, and no nitride or carbide was among those pairs. On twelve of their own faces, metals' layers, which should be zero, were within 0.04 eV of it (about 1% of their cohesive energies). The smallest cell can hold a layer that isn't stable. Growing a stack layer by layer can miss a lower one. ", "doubts": ["Bulk Pd is magnetic in r²SCAN+rVV10 and RPBE, which the real metal isn't.", "Some of these results are doubtful; see the notes after them."], "layers'_energies_over_the_bulk_metal_eV": {"layer 1": {"r²SCAN+rVV10": -1.17, "PBEsol": -1.15, "rev-vdW-DF2": -1.13, "RPBE": -1.22}, "layer 2": {"r²SCAN+rVV10": -0.32, "PBEsol": -0.29, "rev-vdW-DF2": -0.27, "RPBE": -0.28}, "layer 3": {"r²SCAN+rVV10": 0.25, "PBEsol": 0.26, "rev-vdW-DF2": 0.23, "RPBE": 0.22}}, "agreement_on_the_sign": {"layer 1": "all 4 methods agree", "layer 2": "all 4 methods agree", "layer 3": "all 4 methods agree"}, "first_layer's_change_of_the_surface_energy_J_per_m2": {"r²SCAN+rVV10": -1.87, "PBEsol": -1.85, "rev-vdW-DF2": -1.81, "RPBE": -1.91}, "first_layer's_binding_against_free_atoms_eV": {"r²SCAN+rVV10": 5.61, "PBEsol": 5.59, "rev-vdW-DF2": 5.16, "RPBE": 4.31}, "first_layer_buried_under_the_substrate's_top_layer_over_lying_on_it_eV": {"r²SCAN+rVV10": 2.56, "PBEsol": 2.36, "rev-vdW-DF2": 2.36, "RPBE": 2.52}, "free_atom's_unpaired_electrons": {"r²SCAN+rVV10": 0.0, "PBEsol": 0.0, "rev-vdW-DF2": 0.0, "RPBE": 0.0}, "bulk_metal_cohesive_energy_eV": {"r²SCAN+rVV10": 4.44, "PBEsol": 4.44, "rev-vdW-DF2": 4.02, "RPBE": 3.09}, "in_r²SCAN+rVV10": {"surface_cell_ang": [[3.162, 0.0], [0.0, 3.162]], "bulk_metal": "fcc, with a = 3.890 Å", "principal_strains_of_the_layers_percent": {"against its own fcc (100)": [14.9, 14.9], "against bcc (100) at the same volume per atom": [2.4, 2.4]}, "clean_slab": {"work_function_eV": 4.2}, "with 1 layer": {"neighbours_beneath_from_the_first_layer_up": ["4 W at 2.71 Å and 1 W at 3.03 Å, and straight above W at a depth of 3.03 Å"], "bader_charges_from_the_first_layer_up_e": [-0.52], "Hirshfeld_moments_from_the_first_layer_up_muB": [0.01], "top_layer's_d_band_centre_within_-10_to_8_eV_of_the_Fermi_level_eV": -2.7, "work_function_eV": 4.97, "atoms_ang": ["W 0.000 0.000 2.000", "W 1.581 1.581 3.581", "W 0.000 0.000 5.150", "W 1.581 1.581 6.737", "W 0.000 0.000 8.305", "W 1.581 1.581 9.894", "W 0.000 0.000 11.466", "W 1.581 1.581 13.046", "W 0.000 0.000 14.634", "W 1.581 1.581 16.133", "Pd 3.162 3.162 17.668"]}, "with 2 layers": {"neighbours_beneath_from_the_first_layer_up": ["4 W at 2.62 Å and 1 W at 2.93 Å, and straight above W at a depth of 2.93 Å", "4 Pd at 2.68 Å and 1 W at 2.86 Å, and straight above W at a depth of 2.86 Å"], "bader_charges_from_the_first_layer_up_e": [-0.45, -0.19], "Hirshfeld_moments_from_the_first_layer_up_muB": [0.0, 0.0], "top_layer's_d_band_centre_within_-10_to_8_eV_of_the_Fermi_level_eV": -1.86, "work_function_eV": 4.44, "atoms_ang": ["W 0.000 0.000 2.000", "W 1.581 1.581 3.581", "W 0.000 0.000 5.148", "W 1.581 1.581 6.738", "W 0.000 0.000 8.304", "W 1.581 1.581 9.902", "W 0.000 0.000 11.463", "W 1.581 1.581 13.060", "W 0.000 0.000 14.635", "W 1.581 1.581 16.191", "Pd 3.162 3.162 17.566", "Pd 4.742 4.742 19.050"]}, "with 3 layers": {"neighbours_beneath_from_the_first_layer_up": ["4 W at 2.64 Å and 1 W at 2.94 Å, and straight above W at a depth of 2.94 Å", "4 Pd at 2.68 Å and 1 W at 2.89 Å, and straight above W at a depth of 2.89 Å", "4 Pd at 2.68 Å and 1 Pd at 2.96 Å, and straight above Pd at a depth of 2.96 Å"], "bader_charges_from_the_first_layer_up_e": [-0.43, -0.12, -0.06], "Hirshfeld_moments_from_the_first_layer_up_muB": [0.01, 0.0, 0.0], "top_layer's_d_band_centre_within_-10_to_8_eV_of_the_Fermi_level_eV": -1.56, "work_function_eV": 4.74, "atoms_ang": ["W 0.000 0.000 2.000", "W 1.581 1.581 3.581", "W 0.000 0.000 5.150", "W 1.581 1.581 6.738", "W 0.000 0.000 8.306", "W 1.581 1.581 9.900", "W 0.000 0.000 11.465", "W 1.581 1.581 13.058", "W 0.000 0.000 14.638", "W 1.581 1.581 16.170", "Pd 3.162 3.162 17.580", "Pd 4.742 4.742 19.064", "Pd 6.323 6.323 20.536"]}, "with the buried layer": {"top_atoms_ang": ["W 1.581 1.581 13.061", "W 0.000 0.000 14.570", "Pd 1.581 1.581 16.113", "W 3.162 3.162 17.344"]}}, "notes_on_the_results": {"doubts": ["The clean slab is magnetic in r²SCAN+rVV10, which may be an artefact, and the energies there include whatever of that magnetism the metal quenches."]}, "run_times": ["r²SCAN+rVV10 relaxation of a bulk metal in the DFT code, 2 runs (1 atoms): 9 s each on 8 vCPUs (AMD EPYC).", "r²SCAN+rVV10 relaxation of a clean slab (10 atoms): 188 s on 16 vCPUs (AMD EPYC).", "r²SCAN+rVV10 relaxation of whole layers, with the search for lower states, in the DFT code, 4 runs (11 to 13 atoms): 150 to 249 s each on 8 vCPUs (AMD EPYC).", "r²SCAN+rVV10 relaxation of whole layers from a shifted start, with no symmetry, in the DFT code, 8 runs (11 to 13 atoms): 147 to 272 s each on 8 vCPUs (AMD EPYC).", "PBEsol relaxation of a bulk metal in the DFT code, 2 runs (1 atoms): 7 to 8 s each on 8 vCPUs (AMD EPYC).", "PBEsol relaxation of a clean slab (10 atoms): 10 s on 16 vCPUs (AMD EPYC).", "PBEsol relaxation of whole layers, with the search for lower states, in the DFT code, 4 runs (11 to 13 atoms): 84 to 111 s each on 8 vCPUs (AMD EPYC).", "PBEsol relaxation of whole layers from a shifted start, with no symmetry, in the DFT code, 4 runs (11 to 13 atoms): 50 to 74 s each on 8 vCPUs (AMD EPYC).", "rev-vdW-DF2 relaxation of a bulk metal in the DFT code, 2 runs (1 atoms): 9 to 12 s each on 8 vCPUs (AMD EPYC).", "rev-vdW-DF2 relaxation of a clean slab (10 atoms): 11 s on 16 vCPUs (AMD EPYC).", "rev-vdW-DF2 relaxation of whole layers, with the search for lower states, in the DFT code, 4 runs (11 to 13 atoms): 65 to 104 s each on 8 vCPUs (AMD EPYC).", "rev-vdW-DF2 relaxation of whole layers from a shifted start, with no symmetry, in the DFT code, 4 runs (11 to 13 atoms): 50 to 99 s each on 8 vCPUs (AMD EPYC).", "RPBE relaxation of a bulk metal in the DFT code, 2 runs (1 atoms): 7 to 12 s each on 8 vCPUs (AMD EPYC).", "RPBE relaxation of a clean slab (10 atoms): 12 s on 16 vCPUs (AMD EPYC).", "RPBE relaxation of whole layers, with the search for lower states, in the DFT code, 4 runs (11 to 13 atoms): 97 to 135 s each on 8 vCPUs (AMD EPYC).", "RPBE relaxation of whole layers from a shifted start, with no symmetry, in the DFT code, 4 runs (11 to 13 atoms): 38 to 66 s each on 8 vCPUs (AMD EPYC).", "r²SCAN+rVV10 single point of a clean slab, with the search for lower states, in the DFT code (10 atoms): 193 s on 16 vCPUs (AMD EPYC).", "r²SCAN+rVV10 states of a free atom in the DFT code (1 atoms): 108 s on 8 vCPUs (AMD EPYC).", "PBEsol single point of a clean slab, with the search for lower states, in the DFT code (10 atoms): 49 s on 16 vCPUs (AMD EPYC).", "PBEsol states of a free atom in the DFT code (1 atoms): 14 s on 8 vCPUs (AMD EPYC).", "rev-vdW-DF2 single point of a clean slab, with the search for lower states, in the DFT code (10 atoms): 43 s on 16 vCPUs (AMD EPYC).", "rev-vdW-DF2 states of a free atom in the DFT code (1 atoms): 28 s on 8 vCPUs (AMD EPYC).", "RPBE single point of a clean slab, with the search for lower states, in the DFT code (10 atoms): 49 s on 16 vCPUs (AMD EPYC).", "RPBE states of a free atom in the DFT code (1 atoms): 18 s on 8 vCPUs (AMD EPYC)."]}